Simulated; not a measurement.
{"title": "Ordered monolayers of R–PO(OH)₂ (R = 1H,1H,2H,2H-perfluorodecyl) on bare rutile TiO₂(110)", "method": "Plane-wave PAW DFT in VASP 6.6.1, at 0 K with no vibrations. rev-vdW-DF2 relaxed the structures, and r²SCAN+rVV10, optB88-vdW and BEEF-vdW are single points on those. The three vdW-DFs use VASP's recommended PAW datasets at 500 eV, and r²SCAN+rVV10 harder ones at 600 eV. The single points have real-space projectors, a dipole correction and on a metal a finer mesh of k-points than the relaxations. Smearing is Gaussian, of 0.15 eV on a metal and otherwise 0.03, and energies are extrapolated to none. At each density, rigid molecules with extended chains were packed from random starts, the learned potential PET-MAD-S with D3 relaxed and varied the best of those, and DFT relaxed the lowest few. The free molecule is the lowest of up to four conformers, with its chain extended. A second search on the potential began from the lowest arrangements of the heads and their protons that it had found with ethyl tails. Where a layer seemed to lie too high it had a further start, which was built from a like layer with another tail or on a like face, or came from a longer search on the potential.", "known_errors": "This kind of calculation missed our marks against measured monolayers, each of which was compared at its measured density, or else at the one with the lowest energy per molecule. For 33 layers the change of work function was off by 0.5 to 0.6 eV (69 to 87%, by the functional), mostly too negative, which is about as poor as guessing one value. Only 8 of those were measured from a clean face, and there rev-vdW-DF2 was off by 0.4 eV (56%). The tilts of 22 were off by 23° (109%), mostly too large. The thicknesses of 13 were off by 18%, and the densities of 18 by 19%, both mostly too small. The energies are unchecked. A second, harder search of 55 random layers found a packing over 0.1 eV lower for 3 of them, by up to 0.3 eV (16%). It moved their changes of work function, which depend strongly on the packing, by about 0.14 eV (12%) on average, and by up to 1.6 eV. Finer k-points moved 16 layers' energies by at most 0.02 eV (0.3% on average). The layer is a perfect crystal with at most three molecules in its cell, on a flat face. So small a cell can space the heads unevenly, which overstates a layer's crowding. A real layer has disordered chains, domains and pinholes, and may rebuild the face, as thiolates do on Cu, Ag and Au by binding adatoms. The search started from the stated form of the head, with acidic protons free to move, so another form may be lower. No barrier to forming the layer, or to its falling apart, was calculated. The energies leave out the entropy that a gas loses on binding, and any solvent, so they don't by themselves say which density forms. ", "face": {"name": "bare rutile TiO₂(110)", "made": "The slab was cut from the bulk crystal, with 3 trilayers, of which the lowest is held. Its back has split water, which stands in for the crystal below. It keeps the lattice constants of r²SCAN+rVV10, and was relaxed again in each layer's own cell.", "caveat": "Binding on this face swings with the number of layers. On the bare slab, split water is bound about 0.1 eV (8%) more strongly than the mean for six and seven layers, and NH₃ within 2% of it. The slab's highest filled level lies in its lower half, about 0.3 eV inside the upper half's gap."}, "molecule": {"formula": "C₁₀H₆F₁₇O₃P", "smiles": "OP(=O)(O)CCC(F)(F)C(F)(F)C(F)(F)C(F)(F)C(F)(F)C(F)(F)C(F)(F)C(F)(F)F", "R": "1H,1H,2H,2H-perfluorodecyl"}, "equation": "R–PO(OH)₂ → RPO₃H* + H*", "notation": "* marks what is on the face, and a negative energy is downhill from the clean face and the gas. The H* is on one of the face's anions. A tilt is from the face's normal, and the thickness runs from the clean face's highest atom to each molecule's highest, both other than H, and is averaged over the cell's molecules. The change of work function is that of the vacuum level over the face, against that under the slab. It leaves out band bending.", "layers": [{"molecules_per_nm²": 3.49, "area_per_molecule_Å²": 28.7, "molecules_in_the_cell": 2, "k_points": "2×3", "energy_of_the_equation_per_molecule_eV": {"rev-vdW-DF2": -2.77, "r²SCAN+rVV10": -3.13, "optB88-vdW": -3.33, "BEEF-vdW": -2.32}, "energy_per_area_in_rev-vdW-DF2_eV_per_nm²": -9.6, "change_of_work_function_eV": {"rev-vdW-DF2": 0.78, "r²SCAN+rVV10": 0.82, "optB88-vdW": 0.8, "BEEF-vdW": 0.89}, "tilt_of_each_tail_degrees": [14, 10], "thickness_Å": 15.5, "gauche_bonds_within_the_cell's_tails": 0, "each_molecule's_bonds_to_the_face_Å": ["O–Ti 1.89", "O–Ti 2.04, O–Ti 2.13"], "packings_relaxed_with_the_potential": 480, "DFT's_other_packings_above_it_eV_per_molecule": [0.02, 0.03, 0.33]}, {"molecules_per_nm²": 2.61, "area_per_molecule_Å²": 38.3, "molecules_in_the_cell": 1, "k_points": "3×3", "energy_of_the_equation_per_molecule_eV": {"rev-vdW-DF2": -3.2, "r²SCAN+rVV10": -3.66, "optB88-vdW": -3.84, "BEEF-vdW": -2.68}, "energy_per_area_in_rev-vdW-DF2_eV_per_nm²": -8.4, "change_of_work_function_eV": {"rev-vdW-DF2": 0.25, "r²SCAN+rVV10": 0.27, "optB88-vdW": 0.27, "BEEF-vdW": 0.33}, "tilt_of_each_tail_degrees": [51], "thickness_Å": 10.9, "gauche_bonds_within_the_cell's_tails": 0, "each_molecule's_bonds_to_the_face_Å": ["O–Ti 1.98, O–Ti 2.11"], "packings_relaxed_with_the_potential": 240, "DFT's_other_packings_above_it_eV_per_molecule": [0.04, 0.1]}, {"molecules_per_nm²": 2.09, "area_per_molecule_Å²": 47.8, "molecules_in_the_cell": 2, "k_points": "1×3", "energy_of_the_equation_per_molecule_eV": {"rev-vdW-DF2": -3.28, "r²SCAN+rVV10": -3.75, "optB88-vdW": -3.86, "BEEF-vdW": -2.75}, "energy_per_area_in_rev-vdW-DF2_eV_per_nm²": -6.9, "change_of_work_function_eV": {"rev-vdW-DF2": -0.08, "r²SCAN+rVV10": -0.07, "optB88-vdW": -0.07, "BEEF-vdW": -0.01}, "tilt_of_each_tail_degrees": [64, 56], "thickness_Å": 9.3, "gauche_bonds_within_the_cell's_tails": 0, "each_molecule's_bonds_to_the_face_Å": ["O–Ti 1.99, O–Ti 2.01", "O–Ti 1.98, O–Ti 2.09"], "packings_relaxed_with_the_potential": 478, "DFT's_other_packings_above_it_eV_per_molecule": [0.01, 0.04]}], "between_the_densities": {"molecules_per_nm²_with_the_lowest_energy_per_molecule": {"rev-vdW-DF2": 2.09, "r²SCAN+rVV10": 2.09, "optB88-vdW": 2.09, "BEEF-vdW": 2.09}, "one_density_is_within_0.05_eV_of_the_lowest_in_every_method": true, "energy_of_each_added_molecule_eV": {"from 2.09 to 2.61 per nm²": {"rev-vdW-DF2": -2.9, "r²SCAN+rVV10": -3.3, "optB88-vdW": -3.7, "BEEF-vdW": -2.4}, "from 2.61 to 3.49 per nm²": {"rev-vdW-DF2": -1.5, "r²SCAN+rVV10": -1.5, "optB88-vdW": -1.8, "BEEF-vdW": -1.2}}, "note": "An added molecule's energy is a small difference between two layers, which magnifies their errors several times."}, "structure_of_one_layer": {"molecules_per_nm²": 3.49, "cell_Å": [[7.142, 5.23, 0.0], [-3.83, 5.23, 0.0], [0.0, 0.0, 48.0]], "atoms_Å": ["O 3.42 10.30 1.39 held", "H -3.14 5.73 1.00 held", "O -1.92 2.62 2.00 held", "H 4.75 8.48 1.43 held", "Ti 0.00 0.00 3.27 held", "Ti -0.72 3.49 3.27 held", "O 0.44 1.90 3.27 held", "O -1.89 5.08 3.27 held", "O -1.92 2.62 4.54 held", "O -3.81 5.20 5.31", "Ti -1.90 2.59 6.58", "Ti -2.63 6.07 6.56", "O -1.45 4.49 6.56", "O 0.05 2.44 6.53", "O -3.81 5.22 7.87", "O -1.88 2.56 8.56", "Ti -3.81 5.20 9.90", "Ti -0.68 3.40 9.71", "O 0.50 1.88 9.86", "O -1.86 5.02 9.81", "O -1.84 2.62 11.15", "O -1.35 6.81 1.39 held", "H -0.76 7.48 1.00 held", "O 0.47 4.36 2.00 held", "H -0.01 5.00 1.43 held", "Ti 2.38 1.74 3.27 held", "Ti 1.66 5.23 3.27 held", "O 2.82 3.64 3.27 held", "O 0.49 6.82 3.27 held", "O 0.47 4.36 4.54 held", "O -1.42 6.95 5.30", "Ti 0.49 4.34 6.57", "Ti -0.23 7.83 6.50", "O 0.93 6.24 6.57", "O 2.43 4.19 6.53", "O -1.42 6.96 7.84", "O 0.51 4.31 8.53", "Ti -1.40 6.88 9.74", "Ti 1.77 5.24 9.83", "O 2.81 3.59 9.87", "O 0.55 6.78 9.73", "O 0.47 4.37 11.20", "O 1.03 8.56 1.39 held", "H 1.62 9.22 1.00 held", "O 2.85 6.10 2.00 held", "H 2.37 6.74 1.43 held", "Ti 4.76 3.49 3.27 held", "Ti 4.04 6.97 3.27 held", "O 5.20 5.38 3.27 held", "O 2.87 8.56 3.27 held", "O 2.85 6.10 4.54 held", "O 0.97 8.70 5.31", "Ti 2.88 6.08 6.60", "Ti 2.16 9.58 6.59", "O 3.31 7.98 6.57", "O 4.81 5.94 6.53", "O 0.93 8.73 7.87", "O 2.92 6.07 8.55", "Ti 0.94 8.69 9.79", "Ti 4.04 6.92 10.03", "O 5.22 5.35 9.89", "O 2.87 8.53 9.90", "O 2.84 6.07 11.10", "O 3.36 10.47 11.79", "P 3.80 9.95 13.18", "O 5.19 9.37 13.22", "O 2.73 8.84 13.59", "C 3.52 11.35 14.28", "C 3.78 11.08 15.76", "C 3.16 12.17 16.62", "F 1.78 12.07 16.59", "F 3.48 13.42 16.14", "C 3.64 12.09 18.10", "F 3.64 10.77 18.47", "F 4.93 12.54 18.13", "C 2.82 12.89 19.17", "F 1.62 12.26 19.35", "F 2.60 14.15 18.71", "C 3.59 12.98 20.55", "F 4.21 11.79 20.79", "F 4.54 13.95 20.44", "C 2.69 13.32 21.79", "F 2.06 14.51 21.53", "F 1.75 12.34 21.93", "C 3.47 13.43 23.15", "F 4.35 14.47 23.08", "F 4.17 12.27 23.35", "C 2.56 13.64 24.40", "F 1.72 14.70 24.19", "F 1.81 12.52 24.61", "C 3.34 13.93 25.73", "F 4.24 12.95 25.98", "F 3.98 15.11 25.69", "F 2.44 13.96 26.75", "H 2.00 8.74 12.90", "H 2.46 11.62 14.11", "H 4.11 12.20 13.91", "H 4.86 11.04 15.97", "H 3.35 10.12 16.08", "O 0.74 8.52 11.90", "P -0.44 7.83 12.63", "O -1.13 6.77 11.76", "O -1.53 8.86 13.13", "C 0.17 7.00 14.11", "C 0.27 7.87 15.36", "C 0.86 7.08 16.53", "F 2.08 6.54 16.19", "F 0.03 6.02 16.85", "C 1.06 7.98 17.80", "F 2.19 8.73 17.58", "F -0.01 8.84 17.89", "C 1.22 7.25 19.16", "F 2.14 6.25 19.03", "F 0.02 6.69 19.50", "C 1.68 8.21 20.33", "F 3.04 8.28 20.33", "F 1.18 9.46 20.12", "C 1.19 7.73 21.74", "F -0.14 8.00 21.85", "F 1.39 6.38 21.83", "C 1.94 8.42 22.94", "F 2.22 9.72 22.62", "F 3.12 7.76 23.14", "C 1.11 8.41 24.27", "F 0.17 9.39 24.21", "F 0.49 7.20 24.40", "C 1.97 8.63 25.56", "F 2.75 7.56 25.82", "F 2.75 9.73 25.42", "F 1.14 8.82 26.61", "H -2.22 9.12 12.44", "H 1.16 6.58 13.84", "H -0.51 6.14 14.28", "H -0.72 8.25 15.66", "H 0.93 8.74 15.19", "H -0.13 4.99 11.69", "H -1.88 3.15 12.06"]}, "run_times": ["rev-vdW-DF2 relaxation of a molecule in VASP, with the learned potential PET-MAD-S choosing the steps, 3 runs (37 atoms): 749 to 2,086 s each on 32 vCPUs (AMD EPYC).", "single points of a molecule in VASP, in rev-vdW-DF2, optB88-vdW, BEEF-vdW (37 atoms): 1,159 s on 32 vCPUs (AMD EPYC).", "single points of a molecule in VASP, in r²SCAN+rVV10 (37 atoms): 684 s on 32 vCPUs (AMD EPYC).", "search over packings with the learned potential PET-MAD-S and D3, 21 runs (89 to 179 atoms): 861 to 2,345 s each on 32 vCPUs (AMD EPYC, Intel Xeon).", "rev-vdW-DF2 relaxation in VASP, with the learned potential PET-MAD-S choosing the steps, 17 runs (63 to 179 atoms): 576 to 9,779 s each on 32 vCPUs (AMD EPYC, Intel Xeon).", "single points in VASP, in rev-vdW-DF2, optB88-vdW, BEEF-vdW, 5 runs (63 to 179 atoms): 617 to 2,619 s each on 32 vCPUs (AMD EPYC).", "single points in VASP, in r²SCAN+rVV10, 6 runs (42 to 179 atoms): 709 to 5,764 s each on 32 vCPUs (AMD EPYC).", "single points in VASP, in rev-vdW-DF2, with spin, 3 runs (79 to 179 atoms): 649 to 2,273 s each on 32 vCPUs (AMD EPYC).", "search over packings with the learned potential PET-MAD-S and D3, 10 runs (55 to 79 atoms): 195 to 530 s each on 16 vCPUs (AMD EPYC, Intel Xeon).", "rev-vdW-DF2 relaxation in VASP, with the learned potential PET-MAD-S choosing the steps, 3 runs (42 atoms): 892 to 1,228 s each on 16 vCPUs (AMD EPYC, Intel Xeon).", "single points in VASP, in rev-vdW-DF2, optB88-vdW, BEEF-vdW (42 atoms): 888 s on 16 vCPUs (AMD EPYC)."]}